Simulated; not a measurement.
{"formula": "RaGdCl5", "space_group": "C2/c", "property": "magnetic ground state among collinear orders", "method": {"name": "r²SCAN+rVV10", "program": "dft", "known_error": "On compounds whose moments are Gd's in our tests, it told rightly whether a magnet has a net moment or is an antiferromagnet in 74 of 88, and gave a net moment to 14 of the 68 antiferromagnets."}, "notes": ["The moments are spins alone, and a site's is that within a sphere whose radius is about 0.4 of its atom's shortest bond.", "The values with spin–orbit coupling rest on a further run, with no atom moved and the spins started along c. All the others leave it out.", "Nearly all the compounds of Ra from which the hull is built are copies of like elements' compounds, so a missing competing phase is likelier than usual.", "The gap of a halide in r²SCAN+rVV10 is typically 25 to 35% too narrow, by our tests.", "With spin–orbit coupling a gap in r²SCAN+rVV10 is usually too narrow, so it needn't be nearer the real one than the gap without."], "caution": "Some of these results are doubtful; see the notes after them.", "values": {"magnetic_order": "ferromagnetic", "kind_of_order_is_decided_in_this_method": false, "net_moment_μB_per_formula_unit": 7.0, "magnetisation_T": 0.44, "site_moments_μB": {"Gd": 6.96}, "with_spin_orbit": {"sizes_of_spin_moments_μB": {"Gd": 6.93}, "net_spin_moment_μB_per_formula_unit": 6.97}, "without_it_on_the_same_k_points": {"sizes_of_spin_moments_μB": {"Gd": 6.96}, "net_spin_moment_μB_per_formula_unit": 7.0}, "list_of_orders": [{"order": "spins opposed in none of the Gd–Gd pairs at 4.54 Å, all at 5.59 Å and half at 7.98 Å", "energy_meV_per_magnetic_atom": -0.1}, {"order": "parallel spins", "energy_meV_per_magnetic_atom": 0}, {"order": "spins opposed in none of the Gd–Gd pairs at 4.54 Å, none at 5.59 Å and all at 7.98 Å", "energy_meV_per_magnetic_atom": 0.0}, {"order": "spins opposed in half of the Gd–Gd pairs at 4.54 Å, all at 5.59 Å and all at 7.98 Å", "energy_meV_per_magnetic_atom": 0.1}]}, "structure": {"cell": {"a": 5.588, "b": 19.354, "c": 6.863, "beta": 92.55}, "sites": [["Ra", "4e", 0, 0.1707, 0.25], ["Gd", "4e", 0, 0.4233, 0.25], ["Cl", "4e", 0, 0.8721, 0.25], ["Cl", "8f", 0.0086, 0.3132, 0.998], ["Cl", "8f", 0.2443, 0.47, 0.5931]], "relaxed_in": "r²SCAN+rVV10", "starting_structure": "a guess, made by putting other elements into another crystal's structure, with its cell estimated from like compounds, by learned potentials and a fit to DFT's volumes"}, "ground_state": {"method": "r²SCAN+rVV10", "program": "dft", "energy_above_hull_meV_per_atom": 0}, "notes_on_the_results": {"notes": ["By their coarse meshes of k-points, the list's energies can be several meV off.", "The lowest orders that were compared lie within 1 meV per magnetic atom of each other, so in this method the crystal would order only below about 10 K, if at all, unless other pairs of spins couple more strongly.", "The magnetic order is undecided, since the lowest states are too close to rank with confidence. One of them has opposed spins and no net moment, and the values are for another. The pairs that Cl bridges at over 140° are Gd–Cl–Gd at 5.59 Å (141°).", "No state is clearly lower than this one, of those found from nine collinear starts. The list's distances and energies, per Gd, are from rougher runs with fewer k-points, on the structure relaxed from parallel spins. With the full k-points, and relaxed only where that promised a gain, the best other state lies 0.1 meV per Gd lower. That is so slight that parallel spins are shown by convention. In the rougher runs, an opposed order at +0.4 meV per Gd has a gap in r²SCAN+rVV10 that is 0.05 eV wider than parallel spins'. The list leaves out further states, from +0.1 up."]}}